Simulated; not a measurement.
{"material": "R3m NiS(02-21) on F-43m ZnS(110)", "family": "metals on semiconductors and insulators", "design": {"substrate": "ZnS", "film": "NiS", "fit": 1}, "method": "One abrupt interface between two stoichiometric slabs in vacuum, at 0 K, with the film strained to the substrate. Indices are on the axes of each space group's standard setting. Each crystal was relaxed beforehand in r²SCAN+rVV10 in VASP. The learned potential PET-MAD ranked its faces and endings, and with D3 chose the arrangement, and but for magnetic metals and some other magnets set the film's thinning and inner displacements and each slab's far face, which DFT holds as they are. r²SCAN+rVV10 in our DFT code (PAW, 480 eV, dipole correction) relaxed up to 6 Å on each side of the interface, and the same atoms of each slab alone, for up to three pairs of endings. The values are those of the pair with the highest work of separation less the cost of its two cuts, which is the potential's less what the bare slabs gain in DFT. Band edges are those of the unstrained bulk crystals in HSE06, plus any spin–orbit shift from r²SCAN in VASP, lined up by the atoms' potentials in each slab's middle, and followed to the interface along any field there.", "check_against_measurements": {"summary": "The barriers were compared with published measurements on 249 pairs, whatever face was measured and with a pair's two barriers related by its measured gap, and were 0.45 eV off for electrons and 0.53 for holes (root mean square), with the largest misses on wide gaps. Their differences between two substrates under one metal beat predicting none, though for electrons only narrowly without the gaps of over 5 eV, but those between two metals on one substrate didn't: they were 0.44 eV off against 0.38, though 70% of those measured at 0.2 eV or more had the right sign. The works were compared with those of 62 pairs, mostly from liquid drops on ceramics or glass and then raised by 28% (the median by which the solid metals' calculated surface energies exceed their liquids' measured surface tensions), and were 0.76 J/m² too high on average, most of all on nitrides, SiC and diamond, and their differences were worse than predicting none (1.04 against 0.54 J/m²). The dipole is unchecked. Where two metals' barriers were calculated to differ by 0.65 eV or more, the measured difference was typically a third of that, so a ranking of metals is the calculation's, and may not hold in real contacts. The 25 electron barriers that were calculated at 0.6 eV or less, with 1.5 eV or more for holes, were 0.5 eV too low on average. About a fifth of the library was added after this comparison: most of its magnets, ordered alloys and semimetals, every crystal of over 24 atoms, and those with Pr, Nd or a noble gas. Eleven electron barriers with those metals, seven of them Cr's, were then 0.77 eV off, or 0.43 without Cr on BN, which was 2.2 eV too low. Three more were stopped unfinished.", "properties": {"electron barrier": {"bar": "missed, with an error in a change of substrate of 0.63 eV, against a bar of 0.40 and 1.31 for predicting no change", "least_change_taken_as_resolved": "0.65 eV"}, "hole barrier": {"bar": "missed, with an error in a change of substrate of 0.80 eV, against a bar of 0.40 and 1.71 for predicting no change", "least_change_taken_as_resolved": "0.8 eV"}}, "failed": {"a barrier's change between two metals on one substrate": "an error of 0.44 eV, against a bar of 0.40 and 0.38 for predicting no change", "work of separation": "an error in a change of 1.04 J/m², against a bar of 0.45 and 0.54 for predicting no change"}}, "known_limit": "Against measurements of liquid metals on crystals with a gap, this method's works of separation did worse than predicting no change. They are those of ideal, clean faces, and can be many times the measured ones, above all on diamond, SiC and nitrides. Our DFT code often warns that a k-mesh, which is shifted off Γ, lacks the crystal's symmetry. For 107 bulk crystals with that warning, the HSE06 gaps were within 0.1 eV of VASP's. Its effect on the slabs is untested.", "warnings": ["Nothing tests whether the two crystals would react, or whether this interface could be grown. Other faces, endings or oxygen contents can give very different values."], "caution": "Some of these results are doubtful; see the notes after them.", "substrate": {"formula": "ZnS", "space_group": "F-43m", "lattice_lengths_A": [5.37, 5.37, 5.37], "face": "(110)", "cells_in_the_ending": 1, "outer_planes_before_relaxing": "ZnS, ZnS at 1.9 Å", "hse06_gap_eV": 3.4, "r2scan_rvv10_gap_without_spin_orbit_coupling_eV": 2.7, "spin_orbit_coupling_included": true, "bare_ionisation_energy_eV": 6.79, "bare_electron_affinity_eV": 3.39}, "film": {"formula": "NiS", "space_group": "R3m", "lattice_lengths_A": [9.471, 9.471, 3.118], "face": "(02-21)", "cells_in_the_ending": 1, "outer_planes_before_relaxing": "Ni, S₂ at 0.9 Å, Ni₂ at 1.2 Å, S at 1.7 Å", "note": "The lattice lengths are the unstrained crystal's, and the bare levels the strained film's.", "bare_work_function_eV": 5.35}, "fit": "2 cells of NiS(02-21) on 3 of ZnS(110), with [01-1-4] along [1-1-2], in 61.2 Å² and 120 atoms; the film is strained by −1.8% and −4.2% in the plane and +3.3% along its normal", "values": {"electron_barrier_eV": 1.94, "hole_barrier_eV": 1.46, "work_of_separation_J_per_m2": 0.62, "shortest_distance_across_A": 2.3, "interface_dipole_eV": 0.02}, "standard_errors": {}, "definitions": {"electron_barrier_eV": "The substrate's conduction edge less the Fermi level.", "hole_barrier_eV": "The Fermi level less the substrate's valence edge.", "work_of_separation_J_per_m2": "The energy to part the interface into two relaxed slabs, with the film still strained.", "shortest_distance_across_A": "The shortest distance between an atom of the substrate and one of the film.", "interface_dipole_eV": "How far joining raises the film's levels against the substrate's, from where a common vacuum level puts them."}, "search": ["the learned potential PET-MAD, with D3's dispersion, relaxed 32 placings, and has a work of separation of 0.63 J/m² for this one", "ZnS ends, before relaxing and in one cell of its face, in ZnS, ZnS at 1.9 Å", "NiS ends, before relaxing and in one cell of its face, in Ni, S₂ at 0.9 Å, Ni₂ at 1.2 Å, S at 1.7 Å"], "other_endings": [], "bonding": "shortest distance across 2.30 Å (Ni–S, the film's atom first); contacts within 1.17 times their covalent radii and 0.7 Å of both atoms' shortest: Ni–S 3.3 per nm² at 2.30–2.49 Å, S–Zn 3.3 per nm² at 2.36–2.49 Å", "structure": {"cell_A": [[3.798, 5.37, 0.0], [-7.595, 5.37, 0.0], [0.0, 0.0, 44.8]], "symbols": "Zn S Zn S Zn S Zn S Zn S Zn S Zn S Zn S Zn S Zn S Zn S Zn S Zn S Zn S Zn S Zn S Zn S Zn S Zn S Zn S Zn S Zn S Zn S Zn S Zn S Zn S Zn S Zn S Zn S Zn S S Ni Ni S S Ni S Ni Ni S S Ni S Ni Ni S S Ni S Ni Ni S S Ni S Ni Ni S S Ni S Ni Ni S S Ni S Ni Ni S S Ni S Ni Ni S S Ni S Ni Ni S S Ni S Ni Ni S S Ni", "substrate_atoms": 60, "positions_from_the_learned_potential_A": [[-1.9, 8.44, 7.58], [-3.8, 4.12, 7.01], [-3.8, 5.37, 8.95], [-1.9, 6.71, 9.06], [-1.9, 8.07, 10.96], [-3.8, 9.42, 10.91], [-3.8, 5.37, 12.83], [-1.9, 6.71, 12.83], [-1.9, 8.06, 14.73], [-3.8, 4.03, 14.73], [-3.8, 5.37, 16.63], [-1.9, 6.71, 16.63], [-1.9, 8.06, 18.53], [-3.8, 9.4, 18.53], [-3.81, 5.4, 20.39], [-1.9, 6.7, 20.39], [-1.94, 8.07, 22.28], [-3.82, 9.44, 22.4], [-3.76, 5.35, 24.13], [-1.93, 6.73, 24.1], [1.9, 3.07, 7.58], [-3.8, 9.49, 7.01], [-3.8, 10.74, 8.95], [-5.7, 6.71, 9.06], [1.9, 2.7, 10.96], [0.0, 4.05, 10.91], [-3.8, 10.74, 12.83], [-5.7, 6.71, 12.83], [1.9, 2.69, 14.73], [-3.8, 9.4, 14.73], [0.0, 0.0, 16.63], [-5.7, 6.71, 16.63], [-5.7, 8.06, 18.53], [0.0, 4.03, 18.53], [-3.79, 10.73, 20.45], [-5.7, 6.74, 20.47], [-5.62, 7.96, 22.49], [0.05, 3.95, 22.29], [-0.08, 0.12, 24.25], [-5.64, 6.68, 24.43], [-1.9, 3.07, 7.58], [-0.0, 4.12, 7.01], [0.0, 5.37, 8.95], [-1.9, 1.34, 9.06], [-1.9, 2.7, 10.96], [-3.8, 4.05, 10.91], [-0.0, 5.37, 12.83], [1.9, 6.71, 12.83], [-1.9, 2.69, 14.73], [-0.0, 4.03, 14.73], [-0.0, 5.37, 16.63], [1.9, 6.71, 16.63], [-1.9, 2.69, 18.53], [-3.8, 4.03, 18.53], [0.01, 5.36, 20.41], [-1.9, 1.34, 20.43], [-1.93, 2.75, 22.29], [-3.84, 4.03, 22.25], [-0.04, 5.66, 23.73], [-1.99, 1.48, 24.22], [0.77, 6.19, 37.79], [0.85, 4.19, 37.09], [-1.15, 5.6, 37.1], [-4.61, 9.38, 37.13], [-2.03, 7.55, 37.13], [-2.15, 2.06, 36.21], [-0.21, 4.81, 35.26], [-2.07, 8.05, 34.88], [-4.13, 9.5, 34.88], [0.07, 7.89, 34.5], [2.61, 6.1, 34.5], [0.61, 5.96, 33.55], [-1.21, 3.39, 32.84], [-1.21, 1.26, 32.28], [-3.21, 2.68, 32.28], [-0.96, 6.45, 31.94], [1.59, 4.64, 31.94], [-0.42, 4.5, 31.01], [-2.23, 1.96, 30.23], [1.58, 5.2, 29.75], [-0.45, 6.6, 29.71], [-3.92, 10.37, 29.41], [-1.29, 8.58, 29.4], [-1.29, 3.12, 28.49], [0.33, 6.07, 27.55], [-5.17, 3.85, 27.26], [-7.29, 5.37, 27.28], [-3.34, 4.17, 26.14], [-0.37, 2.05, 26.87], [-2.41, 2.24, 26.32], [-4.93, 6.19, 37.79], [-4.84, 4.19, 37.09], [-6.84, 5.6, 37.1], [-2.71, 4.01, 37.13], [-0.13, 2.18, 37.13], [-4.05, 7.43, 36.21], [-5.9, 4.81, 35.26], [-0.17, 2.68, 34.88], [-2.23, 4.13, 34.88], [-5.63, 7.89, 34.5], [-3.09, 6.1, 34.5], [-5.09, 5.96, 33.55], [-3.11, 8.76, 32.84], [-3.11, 6.64, 32.28], [-5.11, 8.05, 32.28], [-6.66, 6.45, 31.94], [-4.11, 4.64, 31.94], [-6.12, 4.49, 31.03], [-4.12, 7.31, 30.29], [-4.14, 5.18, 29.73], [-6.16, 6.6, 29.79], [-2.01, 5.0, 29.32], [0.66, 3.25, 29.4], [-3.28, 8.45, 28.57], [-5.27, 5.94, 27.79], [0.79, 3.94, 27.27], [-1.72, 5.36, 27.15], [2.65, 4.26, 26.1], [-2.56, 7.39, 26.84], [-4.7, 7.59, 26.54]], "relaxed_positions_A": [[-1.9, 8.44, 7.58], [-3.8, 4.12, 7.01], [-3.8, 5.37, 8.95], [-1.9, 6.71, 9.06], [-1.9, 8.07, 10.96], [-3.8, 9.42, 10.91], [-3.8, 5.37, 12.83], [-1.9, 6.71, 12.83], [-1.9, 8.06, 14.73], [-3.8, 4.03, 14.73], [-3.8, 5.37, 16.63], [-1.9, 6.71, 16.63], [-1.9, 8.06, 18.53], [-3.8, 9.4, 18.53], [-3.81, 5.4, 20.39], [-1.89, 6.7, 20.39], [-1.93, 8.07, 22.28], [-3.81, 9.43, 22.39], [-3.76, 5.33, 24.14], [-1.91, 6.71, 24.1], [1.9, 3.07, 7.58], [-3.8, 9.49, 7.01], [-3.8, 10.74, 8.95], [-5.7, 6.71, 9.06], [1.9, 2.7, 10.96], [0.0, 4.05, 10.91], [-3.8, 10.74, 12.83], [-5.7, 6.71, 12.83], [1.9, 2.69, 14.73], [-3.8, 9.4, 14.73], [0.0, 0.0, 16.63], [-5.7, 6.71, 16.63], [-5.7, 8.06, 18.53], [0.0, 4.03, 18.53], [-3.79, 10.73, 20.45], [-5.7, 6.74, 20.47], [-5.62, 7.96, 22.49], [0.05, 3.93, 22.29], [-0.06, 0.12, 24.24], [-5.63, 6.68, 24.44], [-1.9, 3.07, 7.58], [-0.0, 4.12, 7.01], [0.0, 5.37, 8.95], [-1.9, 1.34, 9.06], [-1.9, 2.7, 10.96], [-3.8, 4.05, 10.91], [0.0, 5.37, 12.83], [1.9, 6.71, 12.83], [-1.9, 2.69, 14.73], [0.0, 4.03, 14.73], [0.0, 5.37, 16.63], [1.9, 6.71, 16.63], [-1.9, 2.69, 18.53], [-3.8, 4.03, 18.53], [0.01, 5.36, 20.41], [-1.9, 1.34, 20.43], [-1.94, 2.74, 22.29], [-3.84, 4.03, 22.25], [-0.02, 5.62, 23.76], [-1.98, 1.46, 24.21], [0.77, 6.23, 37.82], [0.85, 4.23, 37.12], [-1.15, 5.64, 37.13], [-4.61, 9.42, 37.16], [-2.03, 7.59, 37.16], [-2.15, 2.1, 36.24], [-0.21, 4.85, 35.29], [-2.07, 8.09, 34.92], [-4.13, 9.54, 34.91], [0.07, 7.93, 34.53], [2.61, 6.14, 34.53], [0.6, 6.0, 33.58], [-1.21, 3.43, 32.87], [-1.21, 1.3, 32.32], [-3.22, 2.72, 32.32], [-0.96, 6.49, 31.97], [1.58, 4.68, 31.97], [-0.42, 4.55, 31.04], [-2.23, 1.99, 30.21], [1.57, 5.23, 29.78], [-0.45, 6.61, 29.7], [-3.93, 10.38, 29.44], [-1.32, 8.6, 29.43], [-1.28, 3.14, 28.45], [0.34, 6.09, 27.55], [-5.2, 3.87, 27.28], [-7.29, 5.36, 27.29], [-3.35, 4.16, 26.15], [-0.35, 2.03, 26.86], [-2.38, 2.25, 26.33], [-4.93, 6.23, 37.82], [-4.85, 4.23, 37.12], [-6.84, 5.64, 37.13], [-2.71, 4.05, 37.16], [-0.13, 2.22, 37.16], [-4.05, 7.47, 36.24], [-5.91, 4.85, 35.29], [-0.18, 2.72, 34.92], [-2.23, 4.17, 34.91], [-5.63, 7.93, 34.53], [-3.09, 6.14, 34.53], [-5.09, 6.0, 33.58], [-3.11, 8.8, 32.87], [-3.11, 6.68, 32.32], [-5.11, 8.09, 32.32], [-6.66, 6.49, 31.97], [-4.11, 4.68, 31.97], [-6.13, 4.53, 31.07], [-4.11, 7.32, 30.29], [-4.15, 5.2, 29.74], [-6.15, 6.63, 29.8], [-2.01, 5.0, 29.35], [0.65, 3.29, 29.42], [-3.31, 8.48, 28.53], [-5.29, 5.97, 27.82], [0.76, 3.95, 27.25], [-1.72, 5.38, 27.17], [2.64, 4.26, 26.12], [-2.55, 7.39, 26.84], [-4.7, 7.6, 26.55]], "largest_force_eV_per_A": 0.016}, "notes_on_the_results": {"warnings": ["Alone, the slab of NiS has rearranged, moving an atom of S by 1.2 Å. Its bare levels are that slab's, and the work is measured against it."]}, "run_times": ["structure search with the learned potential PET-MAD and D3 (120 atoms): 257 s on 16 vCPUs (AMD EPYC).", "r²SCAN+rVV10 potentials and edges of a bulk crystal in our DFT code (2 atoms): 4 s on 16 vCPUs (AMD EPYC).", "HSE06 band edges of a bulk crystal in our DFT code (2 atoms): 9 s on 16 vCPUs (Intel Xeon).", "r²SCAN+rVV10 relaxation of a slab in our DFT code, 3 runs (60 to 120 atoms): 37 to 294 s each on 16 vCPUs (AMD EPYC, Intel Xeon).", "r²SCAN+rVV10 single point of a slab in our DFT code, 3 runs (60 to 120 atoms): 62 to 353 s each on 16 vCPUs (AMD EPYC, Intel Xeon)."]}